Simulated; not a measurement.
{"reaction": "RhCp + CH4 → RhH(CH3)Cp", "what": "Oxidative addition in the gas: the metal inserts into the C–H bond of CH4.", "abbreviations": {"Cp": "cyclopentadienyl, C5H5"}, "about": "One reaction of two uncharged molecules in the gas. The first is a precursor for atomic layer or chemical vapour deposition, a fragment of one or the product of its earlier exchanges, and the other a co-reactant, etchant, by-product or radical that it may meet. Such reactions run where doses overlap, and are only analogues of those on a surface. The reaction was listed by rule, so the same pair may react faster in another way, and its molecules may never have been made. Each is taken as a monomer, though some, such as BH3 and many of Al's, dimerise. Formulas show which atoms are joined, and no multiple bonds.", "method": {"program": "PySCF 2.15.1, in Gaussian basis sets with density fitting. Elements beyond Kr have scalar-relativistic core potentials, and lighter ones no relativity.", "search": "The learned potential OrbMol-v2 searched each molecule's shapes, conformers and spins. It sought the path from random guesses with the bonds half made, and by drawing the free molecules together, and followed each saddle down on both sides. Isomers of one complex are taken to interconvert freely.", "structures": "The lowest few forms of each molecule and the lowest path's saddles were relaxed in ωB97X-D3(BJ), in def2-TZVP with def2-SVP on C and H. So were that path's intermediates, and the reactants' complex and the deepest one where the potential binds them by over 34 kJ/mol, in one whole spin. That functional also gave the harmonic vibrations (by finite differences), the dipoles, the Mayer bond orders and the Hirshfeld charges, whose free atoms are spherical, spin-restricted Hartree–Fock ones.", "energies": "Single points on those structures in def2-TZVPD, with no counterpoise correction. ωB97M-V is the main method, and each molecule has the spin that is lowest in it. Open shells are unrestricted, and so is a singlet saddle, pair's complex or molecule with a partly filled d shell, where ωB97X-D3(BJ) finds that lower. Those states were tested for stability only in that functional, from which the others start. The d⁰ molecules of Cr, Ru and Os were tested too, unless a doubt says otherwise, but are taken as open shells only where all four functionals prefer that by 8 kJ/mol or more, since exact exchange favours it. Other singlet molecules are restricted and untested. r²SCAN has no exact exchange, and usually puts barriers too low. Spin–orbit coupling is left out, but for the levels of free O, OH and halogen atoms, which are from separate first-order PBE0 runs in our DFT code.", "CCSD(T)": "On restricted Hartree–Fock orbitals with a frozen core, in def2-TZVPP, plus MP2's change on going to def2-QZVPP. It isn't extrapolated to a complete basis. Transition metals' outer s and p shells, and the d shells of Ga to Br and In to I, are correlated in these valence bases with no counterpoise correction, which overbinds their saddles and complexes (by up to 26 kJ/mol, or 39%, in a few tests in MP2).", "thermal_terms": "Ideal gases at 1 bar, of rigid rotors with unscaled harmonic vibrations, each in one conformer. The entropy of modes under about 100 cm⁻¹ is damped by Grimme's formula. All the methods share these terms."}, "known_errors": ["Against measurements on small molecules, ωB97M-V missed three of our five marks. Its reaction enthalpies are off by 7 kJ/mol on average (8%) in 27 cases with no transition metal, which passed, and by 20 (24%) in 14 with one, which missed. Its 16 rates of abstraction are off threefold on average, which passed. Its 12 other rates are off twentyfold, and their changes between like cases by 106%, which missed. The worst are its only two of transition metals: Ti(NMe2)4 with NH3 is ten million times too slow, for no known reason, and Fe(CO)4 with H2, which changes spin, 20,000 times too fast. Its 20 activation energies are off by 7 kJ/mol (42%), which missed. In that order CCSD(T), which lacks that Ti case, is off by 6%, 16%, elevenfold, eightfold and 21%. Four more cases have no calculated rate. Nearly all the rates are of silanes and germanes, and none is of Mo, W, Ru, Rh or Ir, nor of an exchange between centres, a silylation, an addition to an oxo or a transfer of O.", "In 47 random cases with a rate, most of them small, a separate search from other random starts gave one over ten times higher in 1 (2%), by 300,000 times, and over ten times lower in 2.", "DFT refines only the potential's lowest saddle for a stage, unless that fails. "], "molecules": {"RhCp": {"spin": "triplet", "other_spins_over_it_kJ_mol": {"singlet, as one determinant that mixes spins (⟨S²⟩ is 1.01 in ωB97M-V), so the pure spin's gap can be twice this": {"ωB97M-V": 27.8, "PW6B95-D3(BJ)": 25.3, "PBE0-D3(BJ)": 26.3, "r²SCAN-D4": 24.7}}, "charges_e": ["Rh +0.23"], "dipole_D": 1.63, "symmetry_number": 5}, "CH4": {"spin": "singlet", "reacting_bonds": ["C–H 1.10 Å, order 1.00"], "dipole_D": 0.0, "symmetry_number": 12}, "RhH(CH3)Cp": {"spin": "singlet", "reacting_bonds": ["Rh–C 2.02 Å, order 0.97", "Rh–H 1.55 Å, order 0.87"], "charges_e": ["Rh +0.32"], "dipole_D": 2.26, "symmetry_number": 1}}, "the_parted_bond_in_the_product": "C–H 2.32 Å, order 0.07", "reaction_enthalpy_at_298_K_kJ_mol": {"ωB97M-V": -41.5, "PW6B95-D3(BJ)": -41.0, "PBE0-D3(BJ)": -53.0, "r²SCAN-D4": -89.6, "CCSD(T)": -74.7, "range": "48.6 kJ/mol, 81% of their mean size", "signs": "agree"}, "of_which_zero_point_kJ_mol": 1.4, "reaction_entropy_at_298_K_J_mol_K": -132.0, "ωB97M-V_reaction_free_energy_at_1_bar_kJ_mol": {"100 °C": 8.1, "200 °C": 21.7, "300 °C": 35.0, "400 °C": 48.0}, "doubts": ["A single product has to lose its energy in collisions, so at a reactor's low pressure the rate can be far lower, or the product may fall apart in another way.", "Some of these results are doubtful; see the notes after them."], "notes_on_the_results": {"doubts": ["In DFT the triplet path stops at an intermediate, and the rest of the way wasn't followed, so a higher saddle may have been missed.", "The rate is the singlet path's, which the reactants in their lowest spins can reach only by a change of spin. That crossing wasn't calculated, and can make it far slower."]}, "run_times": ["search over shapes, conformers and spins, with the learned potential OrbMol-v2, 3 runs (5 to 16 atoms): 9 to 105 s each on 4 vCPUs (AMD EPYC, Intel Xeon).", "ωB97X-D3(BJ) relaxations and vibrations, and single points in four functionals, in PySCF, 2 runs (11 to 16 atoms): 617 to 1,026 s each on 8 vCPUs (AMD EPYC).", "ωB97X-D3(BJ) relaxations and vibrations, and single points in four functionals, in PySCF (5 atoms): 15 s on 4 vCPUs (AMD EPYC).", "search for a reaction's path, with the learned potential OrbMol-v2, 4 runs (16 atoms): 432 to 1,451 s each on 16 vCPUs (AMD EPYC).", "ωB97X-D3(BJ) single points along a path, in PySCF (16 atoms): 771 s on 8 vCPUs (AMD EPYC).", "ωB97X-D3(BJ) saddle search and vibrations, and single points in four functionals, in PySCF, 3 runs (16 atoms): 518 to 4,395 s each on 8 vCPUs (AMD EPYC).", "CCSD(T) in a triple-zeta basis, and MP2 in that and a quadruple-zeta one, in PySCF, 3 runs (11 to 16 atoms): 2,008 to 3,381 s each on 16 vCPUs (AMD EPYC, Intel Xeon).", "ωB97X-D3(BJ) relaxation of a complex, its vibrations, and single points in four functionals, in PySCF (16 atoms): 947 s on 8 vCPUs (AMD EPYC).", "CCSD(T) in a triple-zeta basis, and MP2 in that and a quadruple-zeta one, in PySCF (16 atoms): 11,281 s on 32 vCPUs (AMD EPYC).", "CCSD(T) in a triple-zeta basis, and MP2 in that and a quadruple-zeta one, in PySCF (5 atoms): 7 s on 4 vCPUs (AMD EPYC)."]}